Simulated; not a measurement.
{"material": "P6₃/m AcBr₃(10-10) on Cmce P(010)", "family": "junctions of semiconductors and insulators", "design": {"substrate": "P", "film": "AcBr3", "fit": 1}, "method": "One abrupt interface between two stoichiometric slabs in vacuum, at 0 K, with the film strained to the substrate. Indices are on the axes of each space group's standard setting. Each crystal was relaxed beforehand in r²SCAN+rVV10 in VASP. The learned potential PET-MAD ranked its faces and endings, and with D3 chose the arrangement, and but for magnetic metals and some other magnets set the film's thinning and inner displacements and each slab's far face, which DFT holds as they are. r²SCAN+rVV10 in our DFT code (PAW, 480 eV, dipole correction) relaxed up to 6 Å on each side of the interface, and the same atoms of each slab alone, for up to three pairs of endings. The values are those of the pair with the highest work of separation less the cost of its two cuts, which is the potential's less what the bare slabs gain in DFT. Band edges are those of the unstrained bulk crystals in HSE06, plus any spin–orbit shift from r²SCAN in VASP, lined up by the atoms' potentials in each slab's middle, and followed to the interface along any field there.", "check_against_measurements": {"summary": "The valence offsets were compared with published measurements on 103 pairs, whatever face was measured, and the conduction offsets on 40, many of them derived from measured gaps. They were 0.91 and 0.93 eV off (root mean square). Half of the valence offsets were within 0.38 eV, but 19 missed by over 1 eV, and the worst by 3.9 eV. Sorted afterwards, those with a face that is said to be made neutral by a partly filled plane, or with a warning of a field, did no better than predicting no change, and those with a gap of over 6 eV were about 1.2 eV off. The work and the dipole are unchecked. About a fifth of the library was added after this comparison: most of its magnets, ordered alloys and semimetals, every crystal of over 24 atoms, and those with Pr, Nd or a noble gas.", "properties": {"valence offset": {"bar": "missed, with a mean error in a change of 0.92 eV, against a bar of 0.35 and 1.76 for predicting no change", "least_change_taken_as_resolved": "0.95 eV"}, "conduction offset": {"bar": "missed, with a mean error in a change of 0.70 eV, against a bar of 0.35 and 1.42 for predicting no change", "least_change_taken_as_resolved": "0.95 eV"}}}, "known_limit": "Our DFT code often warns that a k-mesh, which is shifted off Γ, lacks the crystal's symmetry. For 107 bulk crystals with that warning, the HSE06 gaps were within 0.1 eV of VASP's. Its effect on the slabs is untested.", "warnings": ["Nothing tests how far the two crystals would react in time, or whether this interface could be grown. Other faces, endings or oxygen contents can give very different values."], "caution": "Some of these results are doubtful; see the notes after them.", "substrate": {"formula": "P", "space_group": "Cmce", "lattice_lengths_A": [3.287, 10.659, 4.484], "face": "(010)", "cells_in_the_ending": 1, "outer_planes_before_relaxing": "P₂, P₂ at 2.1 Å", "hse06_gap_eV": 0.39, "r2scan_rvv10_gap_without_spin_orbit_coupling_eV": 0.01, "spin_orbit_coupling_included": false, "bare_ionisation_energy_eV": 4.66, "bare_electron_affinity_eV": 4.27}, "film": {"formula": "AcBr3", "space_group": "P6_3/m", "lattice_lengths_A": [8.083, 8.083, 4.706], "face": "(10-10)", "cells_in_the_ending": 1, "outer_planes_before_relaxing": "Br, AcBr at 1.6 Å, Br at 2.1 Å", "on_the_relaxed_bare_face": "each element's outermost atom lies at a depth of 0.0 Å for Br and 1.9 Å for Ac", "note": "The lattice lengths are the unstrained crystal's, and the bare levels the strained film's.", "hse06_gap_eV": 4.93, "r2scan_rvv10_gap_without_spin_orbit_coupling_eV": 4.54, "spin_orbit_coupling_included": true, "bare_ionisation_energy_eV": 7.75, "bare_electron_affinity_eV": 2.82}, "fit": "2 cells of AcBr₃(10-10) on 5 of P(010), with [0001] along [001], in 73.7 Å² and 148 atoms; the film is strained by +1.7% and −4.7% in the plane and +2.5% along its normal", "values": {"valence_offset_eV": -2.99, "conduction_offset_eV": 1.54, "work_of_separation_J_per_m2": 0.16, "shortest_distance_across_A": 3.3, "interface_dipole_eV": 0.09, "alignment": "straddling (type I), with the lower conduction edge in P and the higher valence edge in P"}, "standard_errors": {}, "definitions": {"valence_offset_eV": "The film's valence edge less the substrate's.", "conduction_offset_eV": "The film's conduction edge less the substrate's.", "work_of_separation_J_per_m2": "The energy to part the interface into two relaxed slabs, with the film still strained.", "shortest_distance_across_A": "The shortest distance between an atom of the substrate and one of the film.", "interface_dipole_eV": "How far joining raises the film's levels against the substrate's, from where a common vacuum level puts them."}, "search": ["the learned potential PET-MAD, with D3's dispersion, relaxed 32 placings, and has a work of separation of 0.22 J/m² for this one", "P ends, before relaxing and in one cell of its face, in P₂, P₂ at 2.1 Å", "AcBr₃ ends, before relaxing and in one cell of its face, in Br, AcBr at 1.6 Å, Br at 2.1 Å"], "other_endings": [], "bonding": "shortest distance across 3.30 Å (Br–P, the film's atom first); contacts within 1.17 times their covalent radii and 0.7 Å of both atoms' shortest: none", "structure": {"cell_A": [[0.0, 4.484, 0.0], [-16.436, 0.0, 0.0], [0.0, 0.0, 60.48]], "symbols": "P P P P P P P P P P P P P P P P P P P P P P P P P P P P P P P P P P P P P P P P P P P P P P P P P P P P P P P P P P P P P P P P P P P P P P P P P P P P P P P P P P P P P P P P P P P P P P P P P P P P Br Br Ac Br Br Ac Br Br Br Br Ac Br Br Ac Br Br Br Br Ac Br Br Ac Br Br Br Br Ac Br Br Ac Br Br Br Br Ac Br Br Ac Br Br Br Br Ac Br Br Ac Br Br", "substrate_atoms": 100, "positions_from_the_learned_potential_A": [[-11.51, 1.89, 7.07], [-13.16, 0.44, 7.06], [-11.51, 2.67, 9.16], [-13.16, 4.14, 9.15], [-13.15, 1.85, 12.37], [-11.5, 0.39, 12.37], [-13.15, 2.63, 14.48], [-11.5, 4.1, 14.48], [-11.5, 1.85, 17.7], [-13.15, 0.39, 17.7], [-11.5, 2.63, 19.81], [-13.15, 4.1, 19.81], [-13.15, 1.85, 23.03], [-11.5, 0.39, 23.03], [-13.15, 2.63, 25.14], [-11.5, 4.1, 25.14], [-11.49, 1.77, 28.37], [-13.12, 0.3, 28.36], [-11.51, 2.54, 30.47], [-13.17, 3.99, 30.45], [-8.23, 1.89, 7.07], [-9.87, 0.44, 7.06], [-8.23, 2.67, 9.16], [-9.87, 4.14, 9.15], [-9.86, 1.85, 12.37], [-8.22, 0.39, 12.37], [-9.86, 2.63, 14.48], [-8.22, 4.1, 14.48], [-8.22, 1.85, 17.7], [-9.86, 0.39, 17.7], [-8.22, 2.63, 19.81], [-9.86, 4.1, 19.81], [-9.86, 1.85, 23.03], [-8.22, 0.39, 23.03], [-9.86, 2.63, 25.14], [-8.22, 4.1, 25.14], [-8.21, 1.75, 28.35], [-9.86, 0.3, 28.38], [-8.22, 2.53, 30.44], [-9.85, 4.0, 30.48], [-4.94, 1.89, 7.07], [-6.58, 0.44, 7.06], [-4.94, 2.67, 9.16], [-6.58, 4.14, 9.15], [-6.57, 1.85, 12.37], [-4.93, 0.39, 12.37], [-6.57, 2.63, 14.48], [-4.93, 4.1, 14.48], [-4.93, 1.85, 17.7], [-6.57, 0.39, 17.7], [-4.93, 2.63, 19.81], [-6.57, 4.1, 19.81], [-6.57, 1.85, 23.03], [-4.93, 0.39, 23.03], [-6.57, 2.63, 25.14], [-4.93, 4.1, 25.14], [-4.92, 1.76, 28.35], [-6.57, 0.29, 28.37], [-4.91, 2.53, 30.44], [-6.56, 3.99, 30.47], [-1.65, 1.89, 7.07], [-3.3, 0.44, 7.06], [-1.65, 2.67, 9.16], [-3.3, 4.14, 9.15], [-3.29, 1.85, 12.37], [-1.64, 0.39, 12.37], [-3.29, 2.63, 14.48], [-1.64, 4.1, 14.48], [-1.64, 1.85, 17.7], [-3.29, 0.39, 17.7], [-1.64, 2.63, 19.81], [-3.29, 4.1, 19.81], [-3.29, 1.85, 23.03], [-1.64, 0.39, 23.03], [-3.29, 2.63, 25.14], [-1.64, 4.1, 25.14], [-1.64, 1.78, 28.36], [-3.28, 0.3, 28.37], [-1.62, 2.55, 30.46], [-3.28, 4.0, 30.47], [-14.8, 1.89, 7.07], [-0.01, 0.44, 7.06], [-14.8, 2.67, 9.16], [-0.01, 4.14, 9.15], [0.0, 1.85, 12.37], [-14.79, 0.39, 12.37], [0.0, 2.63, 14.48], [-14.79, 4.1, 14.48], [-14.79, 1.85, 17.7], [0.0, 0.39, 17.7], [-14.79, 2.63, 19.81], [0.0, 4.1, 19.81], [0.0, 1.85, 23.03], [-14.79, 0.39, 23.03], [0.0, 2.63, 25.14], [-14.79, 4.1, 25.14], [-14.78, 1.75, 28.25], [-0.01, 0.31, 28.32], [-14.8, 2.52, 30.32], [-16.41, 4.01, 30.42], [-0.27, 3.86, 53.42], [-3.5, 3.86, 51.93], [-1.26, 1.62, 51.51], [-14.48, 1.63, 51.3], [-0.45, 3.86, 49.46], [-13.64, 3.86, 49.26], [-3.22, 1.62, 48.94], [-14.98, 1.63, 47.49], [-4.06, 3.85, 46.29], [-15.82, 3.86, 44.75], [-5.4, 1.62, 44.51], [-2.16, 1.6, 44.15], [-4.55, 3.87, 42.46], [-1.3, 3.86, 42.1], [-15.53, 1.62, 41.85], [-2.65, 1.63, 40.32], [-16.38, 3.85, 39.12], [-3.46, 3.86, 37.63], [-1.27, 1.61, 37.33], [-14.44, 1.61, 37.19], [-0.42, 3.86, 35.32], [-13.62, 3.85, 35.11], [-3.18, 1.62, 34.59], [-14.8, 1.6, 33.42], [-8.48, 3.86, 53.42], [-11.72, 3.86, 51.93], [-9.48, 1.62, 51.51], [-6.26, 1.63, 51.3], [-8.66, 3.86, 49.46], [-5.42, 3.86, 49.26], [-11.44, 1.62, 48.94], [-6.76, 1.63, 47.49], [-12.28, 3.85, 46.29], [-7.61, 3.86, 44.75], [-13.62, 1.62, 44.51], [-10.37, 1.6, 44.15], [-12.77, 3.87, 42.46], [-9.52, 3.86, 42.1], [-7.32, 1.62, 41.85], [-10.87, 1.63, 40.32], [-8.17, 3.85, 39.12], [-11.67, 3.86, 37.66], [-9.48, 1.61, 37.33], [-6.22, 1.62, 37.16], [-8.65, 3.86, 35.32], [-5.41, 3.87, 35.07], [-11.39, 1.61, 34.63], [-6.63, 1.64, 33.39]], "relaxed_positions_A": [[-11.51, 1.89, 7.07], [-13.16, 0.44, 7.06], [-11.51, 2.67, 9.16], [-13.16, 4.14, 9.15], [-13.15, 1.85, 12.37], [-11.5, 0.39, 12.37], [-13.15, 2.63, 14.48], [-11.5, 4.1, 14.48], [-11.5, 1.85, 17.7], [-13.15, 0.39, 17.7], [-11.5, 2.63, 19.81], [-13.15, 4.1, 19.81], [-13.15, 1.85, 23.03], [-11.5, 0.39, 23.03], [-13.15, 2.63, 25.14], [-11.5, 4.1, 25.14], [-11.49, 1.78, 28.33], [-13.13, 0.31, 28.32], [-11.51, 2.55, 30.45], [-13.16, 4.01, 30.44], [-8.23, 1.89, 7.07], [-9.87, 0.44, 7.06], [-8.23, 2.67, 9.16], [-9.87, 4.14, 9.15], [-9.86, 1.85, 12.37], [-8.22, 0.39, 12.37], [-9.86, 2.63, 14.48], [-8.22, 4.1, 14.48], [-8.22, 1.85, 17.7], [-9.86, 0.39, 17.7], [-8.22, 2.63, 19.81], [-9.86, 4.1, 19.81], [-9.86, 1.85, 23.03], [-8.22, 0.39, 23.03], [-9.86, 2.63, 25.14], [-8.22, 4.1, 25.14], [-8.22, 1.77, 28.32], [-9.86, 0.3, 28.35], [-8.22, 2.53, 30.43], [-9.86, 4.01, 30.47], [-4.94, 1.89, 7.07], [-6.58, 0.44, 7.06], [-4.94, 2.67, 9.16], [-6.58, 4.14, 9.15], [-6.57, 1.85, 12.37], [-4.93, 0.39, 12.37], [-6.57, 2.63, 14.48], [-4.93, 4.1, 14.48], [-4.93, 1.85, 17.7], [-6.57, 0.39, 17.7], [-4.93, 2.63, 19.81], [-6.57, 4.1, 19.81], [-6.57, 1.85, 23.03], [-4.93, 0.39, 23.03], [-6.57, 2.63, 25.14], [-4.93, 4.1, 25.14], [-4.93, 1.77, 28.3], [-6.57, 0.3, 28.33], [-4.92, 2.53, 30.41], [-6.57, 3.99, 30.44], [-1.65, 1.89, 7.07], [-3.3, 0.44, 7.06], [-1.65, 2.67, 9.16], [-3.3, 4.14, 9.15], [-3.29, 1.85, 12.37], [-1.64, 0.39, 12.37], [-3.29, 2.63, 14.48], [-1.64, 4.1, 14.48], [-1.64, 1.85, 17.7], [-3.29, 0.39, 17.7], [-1.64, 2.63, 19.81], [-3.29, 4.1, 19.81], [-3.29, 1.85, 23.03], [-1.64, 0.39, 23.03], [-3.29, 2.63, 25.14], [-1.64, 4.1, 25.14], [-1.64, 1.79, 28.33], [-3.28, 0.3, 28.34], [-1.63, 2.55, 30.45], [-3.29, 4.01, 30.46], [-14.8, 1.89, 7.07], [-0.01, 0.44, 7.06], [-14.8, 2.67, 9.16], [-0.01, 4.14, 9.15], [0.0, 1.85, 12.37], [-14.79, 0.39, 12.37], [0.0, 2.63, 14.48], [-14.79, 4.1, 14.48], [-14.79, 1.85, 17.7], [0.0, 0.39, 17.7], [-14.79, 2.63, 19.81], [0.0, 4.1, 19.81], [0.0, 1.85, 23.03], [-14.79, 0.39, 23.03], [0.0, 2.63, 25.14], [-14.79, 4.1, 25.14], [-14.79, 1.77, 28.24], [-0.01, 0.31, 28.32], [-14.79, 2.54, 30.34], [-16.41, 4.02, 30.44], [-0.31, 3.87, 53.62], [-3.55, 3.87, 52.12], [-1.31, 1.63, 51.7], [-14.53, 1.63, 51.5], [-0.49, 3.86, 49.66], [-13.68, 3.87, 49.45], [-3.27, 1.63, 49.13], [-15.02, 1.63, 47.68], [-4.1, 3.85, 46.49], [-15.87, 3.86, 44.95], [-5.45, 1.62, 44.71], [-2.2, 1.61, 44.34], [-4.6, 3.87, 42.65], [-1.35, 3.86, 42.29], [-15.58, 1.62, 42.05], [-2.7, 1.63, 40.51], [-16.43, 3.85, 39.31], [-3.46, 3.86, 37.76], [-1.28, 1.61, 37.51], [-14.47, 1.61, 37.3], [-0.4, 3.85, 35.5], [-13.63, 3.84, 35.25], [-3.19, 1.62, 34.79], [-14.75, 1.59, 33.5], [-8.53, 3.87, 53.62], [-11.77, 3.87, 52.12], [-9.53, 1.63, 51.7], [-6.31, 1.63, 51.5], [-8.71, 3.86, 49.66], [-5.47, 3.87, 49.45], [-11.48, 1.63, 49.13], [-6.81, 1.63, 47.68], [-12.32, 3.85, 46.49], [-7.65, 3.86, 44.95], [-13.67, 1.62, 44.71], [-10.42, 1.61, 44.34], [-12.81, 3.87, 42.65], [-9.57, 3.86, 42.29], [-7.36, 1.62, 42.05], [-10.91, 1.63, 40.51], [-8.21, 3.85, 39.31], [-11.68, 3.86, 37.77], [-9.49, 1.61, 37.51], [-6.26, 1.62, 37.28], [-8.62, 3.86, 35.49], [-5.42, 3.86, 35.23], [-11.4, 1.61, 34.8], [-6.54, 1.62, 33.48]], "largest_force_eV_per_A": 0.043}, "notes_on_the_results": {"warnings": ["r²SCAN all but closes P's gap, so its edges are less sure."]}, "run_times": ["structure search with the learned potential PET-MAD and D3 (148 atoms): 382 s on 16 vCPUs (AMD EPYC).", "r²SCAN+rVV10 potentials and edges of a bulk crystal in our DFT code (4 atoms): 6 s on 16 vCPUs (AMD EPYC).", "HSE06 band edges of a bulk crystal in our DFT code (4 atoms): 7 s on 16 vCPUs (AMD EPYC).", "r²SCAN+rVV10 potentials and edges of a bulk crystal in our DFT code (8 atoms): 7 s on 16 vCPUs (Intel Xeon).", "HSE06 band edges of a bulk crystal in our DFT code (8 atoms): 58 s on 16 vCPUs (AMD EPYC).", "r²SCAN+rVV10 relaxation of a slab in our DFT code, 2 runs (48 to 148 atoms): 229 to 2,374 s each on 16 vCPUs (AMD EPYC, Intel Xeon).", "r²SCAN+rVV10 single point of a slab in our DFT code (148 atoms): 192 s on 60 vCPUs (AMD EPYC).", "r²SCAN+rVV10 relaxation of a slab in our DFT code (100 atoms): 117 s on 16 vCPUs (Intel Xeon).", "r²SCAN+rVV10 single point of a slab in our DFT code (100 atoms): 109 s on 16 vCPUs (Intel Xeon).", "r²SCAN+rVV10 single point of a slab in our DFT code (48 atoms): 123 s on 16 vCPUs (Intel Xeon)."]}